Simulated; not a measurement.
{"formula": "Ca3SnI2", "space_group": "Immm", "property": "band gap", "method": {"name": "HSE06, without phonons or spin–orbit coupling, but for the values that name the coupling", "program": "dft", "known_error": "In our tests on 27 semiconductors to which it gave under 1 eV, HSE06 missed the measured gap by 0.2 eV on average."}, "notes": ["The change that spin–orbit coupling makes to the gap is from HSE06 made self-consistent with it.", "Coordinates of k are in the reciprocal axes of the conventional cell."], "structure": {"cell": {"a": 4.659, "b": 6.265, "c": 14.235}, "sites": [["Ca", "2a", 0, 0, 0], ["Ca", "4i", 0, 0, 0.3621], ["Sn", "2d", 0.5, 0, 0.5], ["I", "4j", 0.5, 0, 0.1815]], "relaxed_in": "r²SCAN+rVV10", "starting_structure": "a guess, made by putting other elements into a known structure and scaling its cell"}, "values": {"band_gap_eV": 0.53, "gap_type": "indirect", "valence_top_at": "Γ", "conduction_bottom_at": "zone-boundary point k = (0, 0, 1)", "least_direct_gap_eV": 0.71, "least_direct_gap_at": "zone-boundary point k = (0, 0, 1)", "band_gap_with_spin_orbit_eV": 0.51, "least_direct_gap_with_spin_orbit_eV": 0.7}, "ground_state": {"method": "r²SCAN+rVV10", "program": "dft", "energy_above_hull_meV_per_atom": 66, "band_gap_eV": 0.25, "band_gap_with_spin_orbit_eV": 0.23, "magnetic_order": "none"}, "notes_on_the_results": {"notes": ["The coupling changes the ground state's gap by at most a third, and on average narrows its direct gaps by under a third of the least one, so the bands are taken not to be inverted by it."]}, "run_times": {"this_property": ["HSE06 single point with band energies, 4 runs (6 atoms): from 10 s (48 k-points, bands at 3 k-points) to 19 s (72 k-points, bands at 4 k-points) on 16 vCPUs (Intel Xeon), summing to 57 s.", "HSE06+SOC single point (6 atoms, 48 k-points): 87 s on 16 vCPUs (Intel Xeon).", "HSE06+SOC single point with band energies (6 atoms, 48 k-points, bands at 4 k-points): 3.0 min on 16 vCPUs (Intel Xeon).", "Together these used 86 vCPU-minutes."]}}